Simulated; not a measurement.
{"property": "how strain changes a point defect's energies", "host": "α-Al2O3", "formula": "Al2O3", "defect": "C on a site of O paired with Zr on a site of Al", "symbol": "C_O–Zr_Al", "method": "Plane-wave PAW DFT, in a supercell of 190 sites with one k-point away from Γ, Gaussian smearing of 0.01 eV and no symmetry, at 0 K and without vibrations, dispersion or spin–orbit coupling. Each charge starts from its own lowest site, structure and spin, which a search of many sites, rebonded shapes and random moves had found in r²SCAN and HSE06, without strain and with an older build. HSE06 relaxed the atoms to 0.005 eV/Å without strain, and to 0.01 at each strain of the series. DD-r²SCAN and r²SCAN each moved the atoms again, without strain. Each method has its own lattice and elastic constants, and its cutoff's middle is 510 eV in HSE06, 570 eV in DD-r²SCAN and 570 eV in r²SCAN. DD-r²SCAN is a dielectric-dependent global hybrid on r²SCAN, whose 32.2% of exact exchange is the inverse of r²SCAN's optical permittivity. G₀W₀ gives only the slope of the host's gap, on r²SCAN's orbitals and lattice and among 4×4×4 k-points. Each relaxed cell was searched for lower electronic states, with an open shell's net spin held. A strained one starts from the unstrained structure and magnetic order, so another form may come lower under strain. Dipoles come from the stress less the perfect supercell's, averaged over the defect's own symmetry. Charged formation energies have Kumagai and Oba's correction, with r²SCAN's static permittivity and its slope in the strain. Their dipoles take the band edge's own slope, in place of the program's estimated offset.", "known_error": "Against measurements, and as a share of their mean size, HSE06 missed the volumes of 12 dopants in Si, Ge, GaAs and diamond by 20% on average, the pressure shifts of 16 levels in Si, Ge, GaAs and InP by 19%, and the traceless dipoles of 6 defects in Si and diamond by 26%, with every clear sign right. Most of those levels' shifts are largely the band's own. No other host was checked, and so no oxide or nitride.", "definitions": "Strain and stress are positive in tension. The conventional cell's a lies along x and its b in the plane of x and y, and tensors are listed as xx, yy, zz, yz, xz and xy. The elastic dipole is minus the formation energy's slope in the strain, with the atoms' chemical potentials fixed. The relaxation volume is that energy's slope in the pressure, where 1 Å³ is 6.24 meV/GPa. It's the crystal's change of volume at a fixed number of sites. An atom's listed neighbours are only its nearest, and may leave out bonds that are over about a tenth longer. A charged defect's values depend on where its electrons go, and have the Fermi level tied to the valence band's top unless they name the conduction band. Where a strain splits either edge, dipoles and slopes take its mean, while the series takes the highest valence state and the lowest conduction one. Under biaxial strain the crystal is a film on the named plane with a free face, and under uniaxial stress a bar along the named direction with free sides, both by linear elasticity. Slopes are for the printed orientation under each equivalent plane or direction. The series takes at each sign the one that lowers the energy most, as if the defect could turn. Each charge is oriented and turned by itself, so the difference of two charges' printed slopes needn't be a level's. The values hold only for the printed form and its copies under the host's symmetry. Any form on an unlike site or along an unlike bond wasn't strained, though it can lie close in energy and have slopes of the other sign.", "notes": ["By the search it can also take the charge -3, -2, +2, +3, +4, +5 and +7, at which it wasn't strained.", "All the methods share a supercell and k-point that needn't have the host's symmetry. Where an unpaired electron has nearly equal orbitals to choose from, that can pick one or turn the dipole."], "host_crystal": {"space_group": "R-3c", "a_b_c_Å": {"HSE06": [4.753, 4.753, 12.98], "DD-r²SCAN": [4.719, 4.719, 12.89], "r²SCAN": [4.759, 4.759, 12.996]}, "volume_per_atom_Å3": {"HSE06": 8.46, "DD-r²SCAN": 8.29, "r²SCAN": 8.5}, "bulk_modulus_GPa": {"HSE06": 258, "DD-r²SCAN": 277, "r²SCAN": 255}, "elastic_constants_in_HSE06_GPa": {"C11": 500, "C12": 166, "C13": 121, "C14": 21, "C24": -21, "C33": 503, "C44": 150, "C56": 21, "C66": 167}, "band_gap_eV": {"HSE06": 8.17, "DD-r²SCAN": 10.51, "r²SCAN": 7.15}, "gap_under_pressure_meV_per_GPa": {"HSE06": 51.3, "DD-r²SCAN": 50.2, "r²SCAN": 49.6, "G₀W₀": 56.8}, "dipole_to_add_per_unit_charge_for_the_conduction_band_in_HSE06_eV": [17.6, 17.6, 5.3, 0.0, 0.0, 0.0]}, "states": [{"charge": 1, "net_spin_μB": 0, "structure_in_HSE06": {"point_group_within_0.1_Å": "1", "in_words": "One Zr has 5 O at 1.98 to 2.21 Å, 1 C at 2.16 Å and 2 Al at 2.74 to 2.85 Å, and lies on a site of Al, which in the perfect crystal has 6 neighbours at a mean 1.91 Å. One C has 1 O at 1.64 Å, 3 Al at 1.97 to 2.03 Å and 1 Zr at 2.16 Å, and lies 0.48 Å from a site of O, which in the perfect crystal has 4 neighbours at a mean 1.91 Å. The host's other largest moves are O by 0.65 Å.", "nearest_atoms_Å": ["Zr 0.44 -0.52 -0.84", "C -0.44 0.52 0.84", "O -0.97 -0.28 2.16", "Al -2.00 0.85 -0.33", "Al 0.84 -0.54 1.88", "O -1.29 -0.51 -1.78", "O 1.56 0.94 -1.67", "Al 0.54 2.20 1.40", "O 1.34 -2.17 -1.68", "O -0.13 -2.02 0.53", "O 2.16 -0.58 0.55"]}, "Bader_charges_and_volumes_in_HSE06": "Zr +2.56 e and 9.7 Å³; C -1.57 e and 12.4 Å³; the perfect host's Al +2.59 e and 3.1 Å³; the perfect host's O -1.72 e and 12.0 Å³", "elastic_dipole_eV": {"HSE06": [27.0, 22.2, 23.8, 3.1, 6.6, 0.8], "DD-r²SCAN": [29.3, 24.1, 25.1, 3.3, 7.1, 0.8], "r²SCAN": [27.4, 22.6, 24.1, 3.2, 6.5, 0.9]}, "relaxation_volume_Å3": {"HSE06": 15.1, "DD-r²SCAN": 15.1, "r²SCAN": 15.5}, "relaxation_volume_with_the_Fermi_level_at_the_conduction_band_Å3": {"HSE06": 23.3, "DD-r²SCAN": 23.2, "r²SCAN": 23.4}, "slopes_of_the_formation_energy": {"meV_per_%_of_biaxial_strain": {"(0 0 1)": {"HSE06": -378, "DD-r²SCAN": -412, "r²SCAN": -386}}, "meV_per_%_of_strain_under_uniaxial_stress": {"[1 0 0]": {"HSE06": -158, "DD-r²SCAN": -173, "r²SCAN": -162}, "[0 1 0]": {"HSE06": -121, "DD-r²SCAN": -135, "r²SCAN": -124}, "[1 1 0]": {"HSE06": -118, "DD-r²SCAN": -129, "r²SCAN": -123}}}}, {"charge": 0, "net_spin_μB": 1, "structure_in_HSE06": {"point_group_within_0.04_Å": "1", "in_words": "One Zr has 5 O at 1.99 to 2.17 Å, 1 C at 2.04 Å and 2 Al at 2.75 to 2.83 Å, and lies on a site of Al, which in the perfect crystal has 6 neighbours at a mean 1.91 Å. One C has 3 Al at 1.92 to 2.01 Å and 1 Zr at 2.04 Å, and lies 0.17 Å from a site of O, which in the perfect crystal has 4 neighbours at a mean 1.91 Å. The largest moments, in μB, are 0.56 on C and 0.13 on Zr.", "nearest_atoms_Å": ["C -0.34 -0.63 0.73", "Zr 0.34 0.63 -0.72", "Al -2.11 -0.65 1.48", "Al 0.37 -2.15 -0.24", "O 1.20 -0.91 -1.67", "Al 0.29 0.77 2.02", "O -1.47 0.86 -1.59", "O 1.35 2.24 -1.57", "O 1.94 0.83 0.67", "O -0.46 2.10 0.67"]}, "Bader_charges_and_volumes_in_HSE06": "Zr +2.52 e and 9.6 Å³; C -2.04 e and 14.3 Å³", "elastic_dipole_eV": {"HSE06": [27.1, 26.1, 22.1, 3.2, -3.0, -1.2], "DD-r²SCAN": [29.2, 28.3, 23.8, 3.5, -3.2, -1.3], "r²SCAN": [27.2, 26.2, 22.1, 3.3, -2.9, -1.4]}, "relaxation_volume_Å3": {"HSE06": 15.5, "DD-r²SCAN": 15.6, "r²SCAN": 15.7}, "slopes_of_the_formation_energy": {"meV_per_%_of_biaxial_strain": {"(0 0 1)": {"HSE06": -425, "DD-r²SCAN": -461, "r²SCAN": -431}}, "meV_per_%_of_strain_under_uniaxial_stress": {"[1 0 0]": {"HSE06": -149, "DD-r²SCAN": -162, "r²SCAN": -152}, "[0 1 0]": {"HSE06": -157, "DD-r²SCAN": -173, "r²SCAN": -163}, "[1 1 0]": {"HSE06": -140, "DD-r²SCAN": -153, "r²SCAN": -141}}}}, {"charge": -1, "net_spin_μB": 0, "structure_in_HSE06": {"point_group_within_0.1_Å": "1", "in_words": "One Zr has 1 C at 1.96 Å, 5 O at 2.00 to 2.21 Å and 2 Al at 2.73 to 2.76 Å, and lies 0.16 Å from a site of Al, which in the perfect crystal has 6 neighbours at a mean 1.91 Å. One C has 3 Al at 1.86 to 1.95 Å and 1 Zr at 1.96 Å, and lies on a site of O, which in the perfect crystal has 4 neighbours at a mean 1.91 Å.", "nearest_atoms_Å": ["C -0.34 -0.58 0.71", "Zr 0.34 0.58 -0.71", "Al -2.04 -0.65 1.48", "Al 0.37 -2.12 -0.13", "Al 0.29 0.70 2.02", "O 1.24 -0.94 -1.64", "O -1.48 0.88 -1.59", "O 1.97 0.83 0.70", "O 1.39 2.29 -1.54", "O -0.44 2.11 0.69"]}, "Bader_charges_and_volumes_in_HSE06": "Zr +2.41 e and 9.9 Å³; C -2.54 e and 15.1 Å³", "elastic_dipole_eV": {"HSE06": [33.6, 33.1, 19.0, 1.2, -2.6, -1.1], "DD-r²SCAN": [36.0, 35.5, 20.5, 1.4, -2.5, -1.3], "r²SCAN": [33.6, 33.2, 18.6, 1.3, -2.4, -1.2]}, "relaxation_volume_Å3": {"HSE06": 17.6, "DD-r²SCAN": 17.6, "r²SCAN": 17.7}, "relaxation_volume_with_the_Fermi_level_at_the_conduction_band_Å3": {"HSE06": 9.3, "DD-r²SCAN": 9.5, "r²SCAN": 9.7}, "slopes_of_the_formation_energy": {"meV_per_%_of_biaxial_strain": {"(0 0 1)": {"HSE06": -575, "DD-r²SCAN": -617, "r²SCAN": -580}}, "meV_per_%_of_strain_under_uniaxial_stress": {"[1 0 0]": {"HSE06": -202, "DD-r²SCAN": -218, "r²SCAN": -204}, "[0 1 0]": {"HSE06": -209, "DD-r²SCAN": -228, "r²SCAN": -214}, "[1 1 0]": {"HSE06": -194, "DD-r²SCAN": -207, "r²SCAN": -195}}}}], "levels": [{"transition": "(+1/0)", "above_the_valence_band_eV": {"HSE06": 2.95, "DD-r²SCAN": 3.8, "r²SCAN": 1.99}, "growth_of_its_distance_from_the_valence_band_meV_per_GPa": {"HSE06": 3, "DD-r²SCAN": 3, "r²SCAN": 2}, "growth_of_its_distance_from_the_conduction_band_meV_per_GPa": {"HSE06": 49, "DD-r²SCAN": 47, "r²SCAN": 48}}, {"transition": "(0/-1)", "above_the_valence_band_eV": {"HSE06": 4.55, "DD-r²SCAN": 5.82, "r²SCAN": 3.83}, "growth_of_its_distance_from_the_valence_band_meV_per_GPa": {"HSE06": 13, "DD-r²SCAN": 12, "r²SCAN": 12}, "growth_of_its_distance_from_the_conduction_band_meV_per_GPa": {"HSE06": 39, "DD-r²SCAN": 38, "r²SCAN": 38}}], "agreement_of_the_methods": "Each of the defect's volumes and slopes has 3 methods. Of the 20 that aren't close to zero, they agree on every sign, and their range is a median 7% of the largest size. They agree on the order of the charges' volumes.", "series_in_HSE06": {"hydrostatic_pressure": {"volume_change_%": [-1.5, 0.0, 1.5], "pressure_GPa": [3.99, 0.0, -3.74], "band_gap_eV": [8.369, 8.17, 7.973], "charge_+1": {"change_in_formation_energy_meV": [368, 0, -360], "the_same_at_the_conduction_band_meV": [567, 0, -557], "mean_distance_from_Zr_to_its_5_nearest_O_Å": [2.067, 2.074, 2.081], "mean_distance_from_C_to_its_1_nearest_O_Å": [1.634, 1.638, 1.642]}, "charge_0": {"change_in_formation_energy_meV": [380, 0, -370], "mean_distance_from_Zr_to_its_5_nearest_O_Å": [2.072, 2.079, 2.086], "mean_distance_from_C_to_its_3_nearest_Al_Å": [1.946, 1.956, 1.965]}, "charge_-1": {"change_in_formation_energy_meV": [428, 0, -419], "mean_distance_from_Zr_to_its_1_nearest_C_Å": [1.952, 1.957, 1.963], "mean_distance_from_C_to_its_3_nearest_Al_Å": [1.89, 1.899, 1.907]}, "(+1/0)_above_the_valence_band_eV": [2.962, 2.95, 2.94], "(0/-1)_above_the_valence_band_eV": [4.594, 4.545, 4.496]}, "biaxial_strain_on_(0 0 1)": {"strain_%": [-2.0, -1.0, 0.0, 1.0, 2.0], "stress_GPa": [-13.01, -6.29, 0.0, 5.88, 11.37], "volume_change_per_unit_strain": 1.52, "band_gap_eV": [8.594, 8.408, 8.17, 7.843, 7.519], "rise_of_the_valence_top_beyond_its_mean_slope_meV": [222, 88, 0, -2, -6], "charge_+1": {"change_in_formation_energy_meV": [990, 468, 0, -376, -748], "the_same_at_the_conduction_band_meV": [1414, 706, 0, -703, -1399], "mean_distance_from_Zr_to_its_5_nearest_O_Å": [2.057, 2.065, 2.074, 2.083, 2.092], "mean_distance_from_C_to_its_1_nearest_O_Å": [1.633, 1.636, 1.638, 1.638, 1.638]}, "charge_0": {"change_in_formation_energy_meV": [870, 430, 0, -420, -828], "mean_distance_from_Zr_to_its_5_nearest_O_Å": [2.061, 2.07, 2.079, 2.088, 2.097], "mean_distance_from_C_to_its_3_nearest_Al_Å": [1.936, 1.945, 1.956, 1.966, 1.976]}, "charge_-1": {"change_in_formation_energy_meV": [956, 495, 0, -568, -1121], "mean_distance_from_Zr_to_its_1_nearest_C_Å": [1.942, 1.95, 1.957, 1.965, 1.972], "mean_distance_from_C_to_its_3_nearest_Al_Å": [1.881, 1.889, 1.899, 1.908, 1.918]}, "(+1/0)_above_the_valence_band_eV": [2.829, 2.911, 2.95, 2.906, 2.869], "(0/-1)_above_the_valence_band_eV": [4.631, 4.611, 4.545, 4.397, 4.253]}, "uniaxial_stress_along_[1 0 0]_unless_another_is_named": {"strain_%": [-1.0, 0.0, 1.0], "stress_GPa": [-4.3, 0.0, 4.23], "volume_change_per_unit_strain": 0.53, "band_gap_eV": [8.242, 8.17, 8.053], "rise_of_the_valence_top_beyond_its_mean_slope_meV": [40, 0, 0], "charge_+1": {"direction": ["[1 1 0]", null, "[1 0 0]"], "change_in_formation_energy_meV": [154, 0, -156], "the_same_at_the_conduction_band_meV": [226, 0, -272], "mean_distance_from_Zr_to_its_5_nearest_O_Å": [2.072, 2.074, 2.08], "mean_distance_from_C_to_its_1_nearest_O_Å": [1.637, 1.638, 1.634]}, "charge_0": {"direction": ["[1 1 0]", null, "[0 1 0]"], "change_in_formation_energy_meV": [138, 0, -157], "mean_distance_from_Zr_to_its_5_nearest_O_Å": [2.077, 2.079, 2.085], "mean_distance_from_C_to_its_3_nearest_Al_Å": [1.953, 1.956, 1.961]}, "charge_-1": {"direction": ["[1 1 0]", null, "[0 1 0]"], "change_in_formation_energy_meV": [153, 0, -210], "mean_distance_from_Zr_to_its_1_nearest_C_Å": [1.954, 1.957, 1.958], "mean_distance_from_C_to_its_3_nearest_Al_Å": [1.894, 1.899, 1.903]}, "(+1/0)_above_the_valence_band_eV": [2.933, 2.95, 2.948], "(0/-1)_above_the_valence_band_eV": [4.56, 4.545, 4.493]}}, "run_times": ["HSE06 relaxation and search for lower states of the perfect supercell, in the DFT code (190 atoms): 35 s on one H200.", "HSE06 relaxation and search for lower states, in the DFT code, 3 runs (190 atoms): 29 to 37 s each on one H100.", "HSE06 relaxations and searches for lower states under strain of the perfect supercell, in the DFT code (190 atoms): 43 s on one H100.", "HSE06 relaxations and searches for lower states under strain of the perfect supercell, in the DFT code, 4 runs (190 atoms): 38 to 74 s each on one H200.", "HSE06 relaxations and searches for lower states under strain, in the DFT code, 3 runs (190 atoms): 186 to 275 s each on one H100.", "DD-r²SCAN relaxation and search for lower states of the perfect supercell, in the DFT code (190 atoms): 36 s on one H200.", "DD-r²SCAN relaxation and search for lower states, in the DFT code, 3 runs (190 atoms): 42 to 58 s each on one H100.", "r²SCAN relaxation and search for lower states of the perfect supercell, in the DFT code (190 atoms): 118 s on 8 vCPUs (AMD EPYC).", "r²SCAN relaxation and search for lower states, in the DFT code, 3 runs (190 atoms): 197 to 329 s each on 8 vCPUs (AMD EPYC 9755)."]}